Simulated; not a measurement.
{"reaction": "TaH2I3 + H2 → TaH3I2 + HI", "what": "Hydrogenolysis in the gas: one H of H2 takes the place of I on Ta, and that leaves with the other.", "about": "One reaction of two uncharged molecules in the gas. The first is a precursor for atomic layer or chemical vapour deposition, a fragment of one or the product of its earlier exchanges, and the other a co-reactant, etchant, by-product or radical that it may meet. Such reactions run where doses overlap, and are only analogues of those on a surface. The reaction was listed by rule, so the same pair may react faster in another way, and its molecules may never have been made. Each is taken as a monomer, though some, such as BH3 and many of Al's, dimerise. Formulas show which atoms are joined, and no multiple bonds.", "method": {"program": "PySCF 2.15.1, in Gaussian basis sets with density fitting. Elements beyond Kr have scalar-relativistic core potentials, and lighter ones no relativity.", "search": "The learned potential OrbMol-v2 searched each molecule's shapes, conformers and spins. It sought the path from random guesses with the bonds half made, and by drawing the free molecules together, and followed each saddle down on both sides. Isomers of one complex are taken to interconvert freely.", "structures": "The lowest few forms of each molecule and the lowest path's saddles were relaxed in ωB97X-D3(BJ), in def2-TZVP with def2-SVP on C and H. So were that path's intermediates, and the reactants' complex and the deepest one where the potential binds them by over 34 kJ/mol, in one whole spin. That functional also gave the harmonic vibrations (by finite differences), the dipoles, the Mayer bond orders and the Hirshfeld charges, whose free atoms are spherical, spin-restricted Hartree–Fock ones.", "energies": "Single points on those structures in def2-TZVPD, with no counterpoise correction. ωB97M-V is the main method, and each molecule has the spin that is lowest in it. Open shells are unrestricted, and so is a singlet saddle, pair's complex or molecule with a partly filled d shell, where ωB97X-D3(BJ) finds that lower. Those states were tested for stability only in that functional, from which the others start. The d⁰ molecules of Cr, Ru and Os were tested too, unless a doubt says otherwise, but are taken as open shells only where all four functionals prefer that by 8 kJ/mol or more, since exact exchange favours it. Other singlet molecules are restricted and untested. r²SCAN has no exact exchange, and usually puts barriers too low. Spin–orbit coupling is left out, but for the levels of free O, OH and halogen atoms, which are from separate first-order PBE0 runs in our DFT code.", "CCSD(T)": "On restricted Hartree–Fock orbitals with a frozen core, in def2-TZVPP, plus MP2's change on going to def2-QZVPP. It isn't extrapolated to a complete basis. Transition metals' outer s and p shells, and the d shells of Ga to Br and In to I, are correlated in these valence bases with no counterpoise correction, which overbinds their saddles and complexes (by up to 26 kJ/mol, or 39%, in a few tests in MP2).", "thermal_terms": "Ideal gases at 1 bar, of rigid rotors with unscaled harmonic vibrations, each in one conformer. The entropy of modes under about 100 cm⁻¹ is damped by Grimme's formula. All the methods share these terms.", "rates": "Transition-state theory from the free reactants over each saddle, with Eckart's tunnelling. That is in series with their meeting, as hard spheres 5 Å across, and with the products' parting, by detailed balance with such a meeting (or for a single product, with its falling apart at kT/h). They're forward rates, in the limit of high pressure, with any complex in a steady state. An error of 10 kJ/mol changes one eightfold at 300 °C. The shared entropies' error can be tenfold too, and isn't in the spread."}, "known_errors": ["Against measurements on small molecules, ωB97M-V missed three of our five marks. Its reaction enthalpies are off by 7 kJ/mol on average (8%) in 27 cases with no transition metal, which passed, and by 20 (24%) in 14 with one, which missed. Its 16 rates of abstraction are off threefold on average, which passed. Its 12 other rates are off twentyfold, and their changes between like cases by 106%, which missed. The worst are its only two of transition metals: Ti(NMe2)4 with NH3 is ten million times too slow, for no known reason, and Fe(CO)4 with H2, which changes spin, 20,000 times too fast. Its 20 activation energies are off by 7 kJ/mol (42%), which missed. In that order CCSD(T), which lacks that Ti case, is off by 6%, 16%, elevenfold, eightfold and 21%. Four more cases have no calculated rate. Nearly all the rates are of silanes and germanes, and none is of Mo, W, Ru, Rh or Ir, nor of an exchange between centres, a silylation, an addition to an oxo or a transfer of O.", "In 47 random cases with a rate, most of them small, a separate search from other random starts gave one over ten times higher in 1 (2%), by 300,000 times, and over ten times lower in 2.", "DFT refines only the potential's lowest saddle for a stage, unless that fails. "], "molecules": {"TaH2I3": {"spin": "singlet", "reacting_bonds": ["Ta–I 2.60 Å, order 1.28"], "charges_e": ["Ta +0.38"], "dipole_D": 0.77, "symmetry_number": 2}, "H2": {"spin": "singlet", "reacting_bonds": ["H–H 0.76 Å, order 1.00"], "dipole_D": 0.0, "symmetry_number": 2}, "TaH3I2": {"spin": "singlet", "reacting_bonds": ["Ta–H 1.72 Å, order 0.95"], "charges_e": ["Ta +0.38"], "dipole_D": 1.71, "symmetry_number": 2}, "HI": {"spin": "singlet", "reacting_bonds": ["H–I 1.61 Å, order 0.99"], "dipole_D": 0.51, "symmetry_number": 1}}, "reaction_enthalpy_at_298_K_kJ_mol": {"ωB97M-V": 129.1, "PW6B95-D3(BJ)": 151.4, "PBE0-D3(BJ)": 145.6, "r²SCAN-D4": 152.7, "CCSD(T)": 143.7, "range": "23.6 kJ/mol, 16% of their mean size", "signs": "agree"}, "of_which_zero_point_kJ_mol": 0.6, "reaction_entropy_at_298_K_J_mol_K": 46.4, "ωB97M-V_reaction_free_energy_at_1_bar_kJ_mol": {"100 °C": 111.4, "200 °C": 106.3, "300 °C": 101.4, "400 °C": 96.4}, "paths": [{"whole_spin": "singlet", "tries": 192, "path": "The lowest found. A lower one may exist.", "stages": [{"saddle_between": "the reactants' complex and the products' complex, by descents in DFT", "imaginary_mode_cm-1": "639i", "enthalpy_over_the_free_reactants_at_298_K_kJ_mol": {"ωB97M-V": 128.1, "PW6B95-D3(BJ)": 138.6, "PBE0-D3(BJ)": 132.5, "r²SCAN-D4": 143.3, "CCSD(T)": 132.5, "range": "15.2 kJ/mol, 11% of their mean size", "signs": "agree"}, "of_which_zero_point_kJ_mol": 5.4, "entropy_at_298_K_J_mol_K": -104.6, "parting": ["Ta–I 3.00 Å, order 0.44", "H–H 1.62 Å, order 0.04"], "forming": ["Ta–H 1.77 Å, order 0.89", "H–I 1.64 Å, order 0.86"], "charge_on_the_first_reactants_atoms_e": 0.02, "structure_Å": "Ta 0.00 0.00 0.00; H 0.60 0.97 -1.32; H -0.36 0.50 1.63; I 2.02 -1.53 0.42; I -2.06 -1.38 -0.90; I -1.91 2.30 -0.27; H -0.40 2.60 0.28; H 0.78 1.51 0.50"}]}], "rates": {"°C": [100, 200, 300, 400], "log10_rate_constant_cm3_per_molecule_and_s": {"ωB97M-V": [-29.8, -25.9, -23.3, -21.5], "PW6B95-D3(BJ)": [-31.3, -27.1, -24.3, -22.3], "PBE0-D3(BJ)": [-30.4, -26.4, -23.7, -21.9], "r²SCAN-D4": [-32.0, -27.6, -24.7, -22.7], "CCSD(T)": [-30.5, -26.4, -23.8, -21.9], "range": [2.2, 1.7, 1.4, 1.2]}, "ωB97M-V_log10_chance_per_collision": [-21.0, -17.1, -14.6, -12.8], "ωB97M-V_limited_at_300_°C_by": "a saddle", "ωB97M-V_tunnelling_factor_at_the_highest_saddle": [1.1, 1.0, 1.0, 1.0]}, "run_times": ["search over shapes, conformers and spins, with the learned potential OrbMol-v2, 4 runs (2 to 6 atoms): 7 to 20 s each on 4 vCPUs (AMD EPYC, Intel Xeon).", "ωB97X-D3(BJ) relaxations and vibrations, and single points in four functionals, in PySCF, 4 runs (6 atoms): 170 to 489 s each on 8 vCPUs (AMD EPYC, Intel Xeon).", "search for forms with the ligands in other places, with the learned potential OrbMol-v2, 2 runs (6 atoms): 19 to 24 s each on 4 vCPUs (AMD EPYC, Intel Xeon).", "ωB97X-D3(BJ) relaxations and vibrations, and single points in four functionals, in PySCF, 2 runs (2 atoms): 8 to 11 s each on 4 vCPUs (AMD EPYC).", "search for a reaction's path, with the learned potential OrbMol-v2, 2 runs (8 atoms): 146 to 366 s each on 16 vCPUs (AMD EPYC, Intel Xeon).", "ωB97X-D3(BJ) saddle search and vibrations, and single points in four functionals, in PySCF (8 atoms): 1,191 s on 8 vCPUs (AMD EPYC).", "CCSD(T) in a triple-zeta basis, and MP2 in that and a quadruple-zeta one, in PySCF, 2 runs (6 to 8 atoms): 764 to 3,451 s each on 16 vCPUs (AMD EPYC, Intel Xeon).", "CCSD(T) in a triple-zeta basis, and MP2 in that and a quadruple-zeta one, in PySCF, 2 runs (2 atoms): 4 to 5 s each on 4 vCPUs (AMD EPYC).", "CCSD(T) in a triple-zeta basis, and MP2 in that and a quadruple-zeta one, in PySCF (6 atoms): 544 s on 8 vCPUs (Intel Xeon)."]}